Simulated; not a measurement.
{"property": "binding of a point defect to a dislocation", "host": "Mo", "host_structure": "bcc", "dislocation": "1/2⟨111⟩ screw dislocation", "burgers_vector": "1/2⟨111⟩, 2.71 Å long", "line": "⟨111⟩", "defect": "Cr in place of Mo", "series": ["Substitutes for Mo, and its vacancy, at the 1/2⟨111⟩ screw dislocation in Mo, by defect", "Cr in place of Mo at the dislocations of Mo, by dislocation", "Substitutional Cr at the 1/2⟨111⟩ screw dislocation in bcc elements, by host"], "definition": "The defect's energy in the perfect crystal less that at its best place found at the core, each over the same cell without it, so that a positive value means attraction. The defect is defined by the atoms added and removed, and may take any shape.", "cell": "A periodic cell of 693 atoms, 8.1 Å long along the line, has two straight dislocations of opposite sign. Each lies 24 Å from the nearest other, and the cell was strained to cancel its mean normal stresses across the line, which leaves shear stresses of up to 0.2 GPa. One dislocation takes the defect.", "method": "Plane-wave PAW DFT in our DFT code, at 0 K, with no vibrations or spin–orbit coupling. Every run has a cutoff of 330 eV (the middle of its fade, and below the program's default for many elements) and Gaussian smearing of 0.25 eV. PBEsol relaxed the structures, at its own lattice. The values in r²SCAN and RPBE are single points on those, scaled to each one's own volume. Each supercell's energy follows our DFT code's search for lower electronic states, magnetic ones included. The reference is a perfect supercell of 216 atoms with the same length along the line. Forces are under 0.02 eV/Å, with the atoms over 11 Å across the line from the defect held, on a 1×1×2 k-mesh that is shifted by a quarter step. Half-shifted meshes of 1×1×6 and 3×3×8 in the two cells, run from the same moments with no new search, change PBEsol's binding by +0.01 eV, which is added to each method's value. They also decide between places within 0.08 eV.", "search": "At the core the learned potential PET-OMat made 23 relaxations, from unlike sites and from random leaps. DFT relaxed 4 structures: the lowest of those and some sites picked for their strain or bonding. The perfect crystal was searched likewise, with 1 in DFT.", "known_errors": "This kind of calculation narrowly missed its check against measurements. r²SCAN gave 9 of 13 bindings within a factor of 1.5 (median error 18%), while H in Al, N in Fe, O in Ta and Ag in Al were 36 to 70% too weak. Differences between like cases had 13 of 16 signs right, but a median error of 53%, where 50% was allowed. That covers only the hosts Al, Fe, Ni, Cu, Ag, Ta and W. In a test with embedded-atom potentials, this cell bound a vacancy 0% more strongly in W and 6% more strongly in Fe than a cell over twice as wide. In 5 DFT repeats, a line at least half as long again changed the binding by 0.015 eV (3%) on average. In 11 random cases, a search twice as wide and from another seed changed none by over 0.03 eV (3%). On nine bindings in Al, Cu, Mo and W, eight of them in smaller cells, r²SCAN in VASP differed by 0.012 eV (2%) on average, and by at most 0.035 eV (9%). On 27 in Al, Nb and Ta it differed by 0.029 eV (4%) on average, and most for Fe, whose moments differed too: by 0.12 eV (14%) in Ta, and by 0.23 eV in Nb, where our DFT code found no binding. In 58 tests of r²SCAN, PBEsol and RPBE on small cells, these settings gave forces within 0.5% of those at 600 eV with the default cores.", "binding_energy_eV": {"PBEsol": 0.1, "r²SCAN": 0.14, "RPBE": 0.09}, "agreement": "All find attraction. They span 0.05 eV, or 45% of their mean size.", "by_place": {"about": "PBEsol's binding at each unlike place that it relaxed, on the relaxations' mesh, plus the finer meshes' change of the best place's binding. So the other rows can be 0.1 eV off.", "columns": ["x from the core's middle (Å)", "y", "the clean site's volume (% over the crystal's)", "nearest atoms", "binding (eV)"], "rows": [[0.0, 1.6, 3.3, "12 Mo at 2.57–3.19 Å", 0.1], [0.0, -3.0, 1.6, "12 Mo at 2.57–3.12 Å", 0.08], [0.0, 10.4, -0.2, "14 Mo at 2.63–3.18 Å", 0.04], [-12.9, -11.8, 0.1, "14 Mo at 2.67–3.11 Å", 0.0, "between the dislocations"]]}, "structures_in_PBEsol": {"about": "Of the main states. Atoms are given in Å from the guest, with z along the line, and at the core y normal to {110}. The crystal's nearest neighbours are 2.71 Å apart. A Löwdin charge depends on its basis, and suits only a comparison of the two places.", "clean_core": {"atoms_unlike_the_crystal's_by_common_neighbour_analysis_in_2.71_ang_of_line": {"other": 3}}, "at_the_core": {"ang_from_the_core's_middle": 1.6, "clean_site's_Voronoi_volume_percent_over_the_crystal's": 3.3, "nearest_atoms": "12 Mo at 2.57–3.19 Å", "ang_off_its_site": 0.03, "host_atoms_that_moved_over_0.3_bonds": 0, "Lowdin_charge_e": 0.31, "moment_added_to_the_cell_muB": 0.0, "atoms": ["Cr 0.00 0.00 0.00", "Mo 2.54 -0.05 0.43", "Mo -2.54 -0.05 -0.43", "Mo -0.01 -0.03 -2.65", "Mo 0.02 -0.03 2.65", "Mo 1.26 2.18 -1.04", "Mo -1.26 2.18 1.05", "Mo -1.29 -2.26 -0.90", "Mo 1.29 -2.27 0.90", "Mo -1.27 2.19 -1.65", "Mo 1.27 2.19 1.65", "Mo -1.32 -2.28 1.80", "Mo 1.32 -2.28 -1.80", "Mo 2.60 -0.05 -2.28", "Mo -2.60 -0.04 2.29"]}, "in_the_perfect_crystal": {"nearest_atoms": "14 Mo at 2.68–3.11 Å", "ang_off_its_site": 0.0, "host_atoms_that_moved_over_0.3_bonds": 0, "Lowdin_charge_e": 0.32, "moment_added_to_the_cell_muB": 0.0, "atoms": ["Cr 0.00 0.00 0.00", "Mo -1.26 -2.19 0.90", "Mo -2.53 0.00 -0.90", "Mo 1.26 2.19 -0.90", "Mo 2.53 0.00 0.90", "Mo 1.26 -2.19 -0.90", "Mo -1.26 2.19 0.90", "Mo 0.00 0.00 -2.69", "Mo 0.00 0.00 2.69", "Mo -1.27 -2.20 -1.80", "Mo -1.27 2.20 -1.80", "Mo 1.27 -2.20 1.80", "Mo 1.27 2.20 1.80", "Mo 2.54 0.00 -1.80", "Mo -2.54 0.00 1.80"]}}, "run_times": ["PBEsol relaxation of the host alone in the dipole's cell, with a search for lower electronic states, in our DFT code (693 atoms): 229 s on one H100.", "a search of a defect's sites and shapes, with the learned potential PET-OMat, 2 runs (216 to 693 atoms): 40 to 42 s each on 16 vCPUs (Intel Xeon).", "PBEsol relaxation of the defect in the dipole's cell, with a search for lower electronic states, in our DFT code, 3 runs (693 atoms): 196 to 212 s each on one H200.", "PBEsol relaxation of the defect in the dipole's cell, with a search for lower electronic states, in our DFT code (693 atoms): 222 s on one H100.", "PBEsol single point of the host alone in the dipole's cell, on a finer mesh, in our DFT code (693 atoms): 26 s on one H200.", "PBEsol single point of the defect in the dipole's cell, on a finer mesh, in our DFT code, 2 runs (693 atoms): 28 to 31 s each on one H200.", "PBEsol single point of the defect in the dipole's cell, on a finer mesh, in our DFT code (693 atoms): 32 s on one H100.", "r²SCAN single point of the defect in the dipole's cell, with a search for lower electronic states, in our DFT code (693 atoms): 228 s on one H200.", "r²SCAN single point of the host alone in the dipole's cell, with a search for lower electronic states, in our DFT code (693 atoms): 332 s on one H200.", "RPBE single point of the defect in the dipole's cell, with a search for lower electronic states, in our DFT code (693 atoms): 221 s on one H200.", "RPBE single point of the host alone in the dipole's cell, with a search for lower electronic states, in our DFT code (693 atoms): 180 s on one H200.", "PBEsol relaxation of the host alone in the perfect supercell, with a search for lower electronic states, in our DFT code (216 atoms): 694 s on 16 vCPUs (AMD EPYC).", "PBEsol relaxation of the defect in the perfect supercell, with a search for lower electronic states, in our DFT code (216 atoms): 1,240 s on 16 vCPUs (AMD EPYC).", "PBEsol single point of the host alone in the perfect supercell, on a finer mesh, in our DFT code (216 atoms): 24 s on one H100.", "PBEsol single point of the defect in the perfect supercell, on a finer mesh, in our DFT code (216 atoms): 33 s on one H100.", "r²SCAN single point of the defect in the perfect supercell, with a search for lower electronic states, in our DFT code (216 atoms): 2,909 s on 16 vCPUs (AMD EPYC).", "r²SCAN single point of the host alone in the perfect supercell, with a search for lower electronic states, in our DFT code (216 atoms): 1,395 s on 16 vCPUs (AMD EPYC).", "RPBE single point of the defect in the perfect supercell, with a search for lower electronic states, in our DFT code (216 atoms): 1,173 s on 16 vCPUs (AMD EPYC).", "RPBE single point of the host alone in the perfect supercell, with a search for lower electronic states, in our DFT code (216 atoms): 748 s on 16 vCPUs (AMD EPYC)."]}